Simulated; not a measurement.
{"series": "Adsorption of butyl compounds, BuX, on bare α-MoO₃(010)", "what_changes": "the head group X", "about": "These values are gathered from the members' own records, and the series may have further members that aren't given here. A pair of members is compared in the methods that have both. The methods disagree on it if two put it in opposite orders, each by more than any stated margin, and it's otherwise too close to tell if one is within that margin. Signs are counted likewise. A percentage is null where the mean size is within the margin. Agreement between methods doesn't show that they're right.", "quantities": [{"quantity": "adsorption energy, in eV", "methods_and_checks": ["Plane-wave PAW DFT, with one adsorbate in a periodic slab's cell. A learned potential proposed the poses, r²SCAN+rVV10 relaxed the best, and the other functionals took its lowest structure, which they relaxed again on metals and left as it was elsewhere, so another form may be lower in them. Each value is for the lowest structure found in which the adsorbate stays whole, counted from the clean slab and the free adsorbate, and is negative for binding. A member that reacted in every start, or in effect in its lowest structure, is missing. Reactions weren't searched for and no barrier was calculated, so a member with no remark on a lower product may be only metastable too. Members can also differ in their cell, as each one's coverage shows, and unlike surfaces in their slab's thickness and in how fully they're ended."], "members": [{"member": "BuNH2", "note": "0.8 per nm²; N bonded to the surface's Mo at 2.29 Å, hydrogen-bonded", "r²SCAN+rVV10": -0.65, "rev-vdW-DF2": -0.53, "RPBE-D3": -0.48, "HSE06-D3": -0.5, "ωB97M-V": -0.47}, {"member": "BuOH", "note": "0.8 per nm²; hydrogen-bonded", "r²SCAN+rVV10": -0.54, "rev-vdW-DF2": -0.39, "RPBE-D3": -0.38, "HSE06-D3": -0.44, "ωB97M-V": -0.52}, {"member": "BuSH", "note": "0.8 per nm²; no bond to the surface; its class is unchecked against measurements; its own record has a doubt", "r²SCAN+rVV10": -0.47, "rev-vdW-DF2": -0.41, "RPBE-D3": -0.42, "HSE06-D3": -0.46}, {"member": "BuPO3H2", "note": "0.8 per nm²; O bonded to the surface's Mo at 2.22 Å, hydrogen-bonded; its class is unchecked against measurements", "r²SCAN+rVV10": -1.02, "rev-vdW-DF2": -0.78, "RPBE-D3": -0.48, "HSE06-D3": -0.84, "ωB97M-V": -0.85}], "agreement": {"margin": 0.05, "all methods": {"on_each_member's_sign": {"agree": 4, "disagree": 0}, "on_each_pair's_order": {"agree": 2, "disagree": 0, "too_close_to_tell": 4}}, "rev-vdW-DF2 against r²SCAN+rVV10": {"on_each_member's_sign": {"agree": 4, "disagree": 0}, "on_each_pair's_order": {"agree": 5, "disagree": 0, "too_close_to_tell": 1}, "mean_difference": 0.143, "mean_absolute_difference_as_percent_of_the_mean_size": 21.3, "mean_absolute_difference_in_changes_between_members_as_percent_of_their_mean_size": 32.4}, "RPBE-D3 against r²SCAN+rVV10": {"on_each_member's_sign": {"agree": 4, "disagree": 0}, "on_each_pair's_order": {"agree": 4, "disagree": 0, "too_close_to_tell": 2}, "mean_difference": 0.23, "mean_absolute_difference_as_percent_of_the_mean_size": 34.3, "mean_absolute_difference_in_changes_between_members_as_percent_of_their_mean_size": 84.1}, "HSE06-D3 against r²SCAN+rVV10": {"on_each_member's_sign": {"agree": 4, "disagree": 0}, "on_each_pair's_order": {"agree": 4, "disagree": 0, "too_close_to_tell": 2}, "mean_difference": 0.11, "mean_absolute_difference_as_percent_of_the_mean_size": 16.4, "mean_absolute_difference_in_changes_between_members_as_percent_of_their_mean_size": 31.8}, "ωB97M-V against r²SCAN+rVV10": {"on_each_member's_sign": {"agree": 3, "disagree": 0}, "on_each_pair's_order": {"agree": 2, "disagree": 0, "too_close_to_tell": 1}, "mean_difference": 0.123, "mean_absolute_difference_as_percent_of_the_mean_size": 16.7, "mean_absolute_difference_in_changes_between_members_as_percent_of_their_mean_size": 33.3}}}]}